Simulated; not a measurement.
{"property": "local vibrational modes of a defect", "host": "hexagonal La₂O₃", "formula": "La2O3", "defect": "an interstitial H paired with an interstitial O", "symbol": "H_i–O_i", "charge": "+1", "space_group_of_the_host": "P-3m1", "series": ["Local modes of an interstitial H paired with another defect, in hexagonal La₂O₃", "Local modes of H_i–O_i in hexagonal La₂O₃, by charge", "Local modes of H_i–O_i(+1) across hosts"], "method": "Every value is calculated by DFT, and not measured, in the plane-wave PAW program VASP 6.6.1, and is in the meta-GGA r²SCAN unless it's under another method's name. The cell has 70 sites, on the lattice of r²SCAN in our DFT code, with one mean-value k-point, a cutoff of 500 eV and the PAW files H_GW, La_GW and O_GW_new. Its charge has a uniform background, and its forces no correction for that. Each run began with a rough one in PBEsol, from neutral atoms, whose mismatch in charge can set off a BRMIX warning there. The form and spin that it starts from were the lowest at this charge in HSE06, in a search of many sites, shapes and spins in our DFT code, on an earlier build, in which this charge is stable for some Fermi levels. That leaves out states whose carrier spreads into the host's bands. Such a search misses a lower form in about 4% of cases. r²SCAN relaxed that start, and moved each light atom (H#2 and O#1) by ±0.02 Å along three axes. The other force constants began as the perfect supercell's in r²SCAN, with guessed springs for new bonds. Those that a local mode needs were then calculated, by further moves along it, until at least 95% of it lay along calculated moves. That analysis is by our own code. To compare methods, the screened hybrid HSE06 and the GGAs PBEsol and RPBE were each set to relax the defect in that cell, and to move it there along the highest of those modes, up to three (only the highest of a degenerate set), allowing for a small change in their shape. All keep that one lattice. Each method's own would change its values. A stretch's anharmonic levels solve Schrödinger's equation on r²SCAN's curve along that mode alone. That leaves out its coupling to bends, rotation and the neighbours' own motion, which matters most for H between two atoms or in a strong hydrogen bond. There is no dispersion term, spin–orbit coupling, temperature or zero-point expansion of the lattice.", "lab_check": "For modes of H, r²SCAN passed a check against 43 measured lines, mostly stretches, in Si, Ge, III–V and II–VI compounds and oxides. Taking the anharmonic fundamental where one is given, it was 3.3% off on average and 12% at worst, and its changes between defects in one host were 15% off, with the right sign in all 61 that were over 3%. Ten of those stretches have only a harmonic value, which was 5% too high on average. With the same anharmonic shifts, HSE06 was about 4% off (mostly too high), PBEsol 6% (mostly too low) and RPBE 3%. For modes of heavier atoms, r²SCAN passed a check against 45 measured lines in semiconductors, with none in an oxide. It found no mode for one. Its harmonic values of the rest were 2.0% off on average and 9% at worst, and its changes between defects in one host were 8% off, with the right sign in 269 of the 270 that were over 3%. HSE06 was about 2% off, and PBEsol and RPBE 3 to 4% too low. Over both H and heavier atoms, 45 isotope shifts were 4.6% off. Most of the measured lines were read in abstracts, reviews and tables, and no mode in a gap of the host's bands was among them.", "known_error": "In 95 defects in oxides, nitrides and other crystals with wide gaps, a cell of about twice this size changed local modes by 0.5% on average and 2.6% at most, but for one that relaxed otherwise. A 2×2×2 k-mesh changed those of about 120 defects by 0.2% on average and 3% at most. Harder PAW files at 950 eV changed 115 defects' modes by 0.5% on average and 7% at most. Moving every atom changed three defects' by at most 0.2%. A mode near a band's edge can count as local in one cell and not in another, and one can be missed if it's weakly localised, above all in a gap, or if it lies mostly on a displaced neighbour. Under 1,000 cm⁻¹ HSE06's values, which come from its forces, are now and then rough. ", "definitions": "A local mode here lies outside the perfect crystal's phonon bands (over 1% above their top, or in a gap and 2.5% clear of them), and has at least 30% of its kinetic energy on the light atoms and their neighbours. The defect's other atoms may have modes of their own, which are given apart, and only where they were calculated and lie over 2% above the bands. The point group is that of the atoms within about 3 Å of the defect, to 0.05 Å. Modes that it makes degenerate are given as one, at their mean, since the cell's shape and its k-points can split them, and can lower the point group too. Wavenumbers are harmonic unless they're called anharmonic, and are for each element's commonest isotope. Whether a mode shows in infrared absorption or Raman scattering isn't calculated. A light atom's force constants and own wavenumbers are with every other atom held, along its three principal axes, and aren't lines of a spectrum. Its quartiles are those of the wavenumbers among which its kinetic energy along that axis is shared once all atoms move. Inside the host's bands these are rough, since they rest mostly on the perfect crystal's force constants, and are no sharp lines. A small v is a vacancy.", "notes": ["In the run with a net spin of 2 μB the energy stopped changing before the density was self-consistent, so that energy is rough."], "structure_in_r²SCAN": {"shape": "One H lies between the sites, with 1 O at 0.97 Å. One O lies 0.76 Å from a 6-fold site of O, with 1 O at 1.46 Å and 4 La at 2.44 to 3.22 Å. Those two atoms are 2.83 Å apart.", "point_group": "C1", "atoms_Å": {"O#1": "0.000 0.000 0.000", "H#2": "-2.813 0.018 0.315", "O#3": "-3.368 -0.276 -0.426", "O#4": "1.136 -0.563 -0.723", "La#5": "-1.304 -1.605 1.296", "La#6": "-3.379 2.198 1.210", "La#7": "0.528 2.072 1.201", "La#8": "-1.366 0.909 -1.983", "La#9": "2.642 -1.415 1.185", "O#10": "-1.588 0.783 1.774"}, "largest_force_left_eV/Å": 0.009}, "electrons_in_r²SCAN": {"net_spin_μB": 0, "least_gap_within_one_spin_at_the_k_point_eV": 4.31, "energies_of_other_net_spins_above_it_unrelaxed_eV": {"2 μB": 4.34}}, "top_of_the_host's_phonon_bands_in_r²SCAN": "552 cm⁻¹, from the force constants of a perfect cell of 120 sites. Those lack the long-range field of the longest longitudinal optical waves, which may lie higher, or in a gap. Without that field a gap among the optical bands can also close, and a mode in it then isn't listed.", "local_modes": [{"r²SCAN_wavenumber_cm⁻¹": 3519, "degeneracy": 1, "lies": "538% above the host's phonon bands", "motion": "It mainly stretches O#3–H#2.", "shares_of_its_kinetic_energy": {"H#2": 0.94, "O#3": 0.06}, "moves_for_a_longest_of_1": {"H#2": "0.57 0.29 0.77", "O#3": "-0.04 -0.02 -0.05"}, "changes_of_bonds_with_those_moves": {"H#2–O#3": 1.06, "H#2–La#5": -0.47, "H#2–La#6": -0.42, "H#2–La#8": 0.24}, "direction_of_H#2's_move": "40° from the c axis", "isotopes_in_r²SCAN": [{"change": "D in place of H at H#2", "wavenumber_cm⁻¹": 2566, "shift_cm⁻¹": -953.6, "ratio_of_H's_to_D's": 1.372}, {"change": "¹⁸O in place of ¹⁶O at O#3", "wavenumber_cm⁻¹": 3507, "shift_cm⁻¹": -12.2}], "anharmonic_in_r²SCAN": {"fundamental_cm⁻¹": 3273, "change_from_the_harmonic_%": -7.0, "first_overtone_cm⁻¹": 6271, "fundamental_with_D_cm⁻¹": 2438, "ratio_of_H's_to_D's": 1.343, "change_in_O#3–H#2_in_Å_and_energy_in_eV": ["-0.256 2.978", "-0.128 0.500", "0.000 0.000", "0.128 0.256", "0.256 0.745", "0.384 1.218", "0.512 1.568"], "notes": ["Of the terms that are left out, the neighbours' giving way to its mean pull would by itself lower it by roughly 3%."]}, "by_method_cm⁻¹": {"r²SCAN": 3519, "HSE06": 3621, "PBEsol": 3286, "RPBE": 3412}, "methods'_range_as_%_of_their_mean": 9.7}, {"r²SCAN_wavenumber_cm⁻¹": 1131, "degeneracy": 1, "lies": "105% above the host's phonon bands", "motion": "H#2 moves across its bond to O#3: a bend, or wag.", "shares_of_its_kinetic_energy": {"H#2": 0.99}, "moves_for_a_longest_of_1": {"H#2": "0.44 -0.90 0.02"}, "changes_of_bonds_with_those_moves": {"H#2–La#5": -0.89, "H#2–La#6": 0.91}, "direction_of_H#2's_move": "89° from the c axis", "isotopes_in_r²SCAN": [{"change": "D in place of H at H#2", "wavenumber_cm⁻¹": 804, "shift_cm⁻¹": -326.2, "ratio_of_H's_to_D's": 1.406}], "by_method_cm⁻¹": {"r²SCAN": 1131, "HSE06": 1109, "PBEsol": 1132, "RPBE": 1111}, "methods'_range_as_%_of_their_mean": 2.1}, {"r²SCAN_wavenumber_cm⁻¹": 915, "degeneracy": 1, "lies": "66% above the host's phonon bands", "motion": "It mainly stretches O#4–O#1.", "shares_of_its_kinetic_energy": {"O#4": 0.51, "O#1": 0.49}, "moves_for_a_longest_of_1": {"O#1": "-0.75 0.37 0.51", "O#4": "0.77 -0.38 -0.52"}, "changes_of_bonds_with_those_moves": {"O#1–O#4": 1.98, "O#1–La#5": -0.43, "O#1–La#7": -0.41, "O#1–La#8": -0.14, "O#1–La#9": 0.59}, "direction_of_O#1's_move": "59° from the c axis", "isotopes_in_r²SCAN": [{"change": "¹⁸O in place of ¹⁶O at O#1", "wavenumber_cm⁻¹": 890, "shift_cm⁻¹": -25.3}, {"change": "¹⁸O in place of ¹⁶O at O#4", "wavenumber_cm⁻¹": 889, "shift_cm⁻¹": -26.1}], "by_method_cm⁻¹": {"r²SCAN": 915, "HSE06": 1006, "PBEsol": 885, "RPBE": 869}, "methods'_range_as_%_of_their_mean": 14.9}, {"r²SCAN_wavenumber_cm⁻¹": 570, "degeneracy": 1, "lies": "3% above the host's phonon bands, but so near them that the longest longitudinal optical waves, which the cell lacks, may reach it", "motion": "H#2 moves across its bond to O#3: a bend, or wag.", "shares_of_its_kinetic_energy": {"H#2": 0.55, "O#10": 0.06, "O#3": 0.05}, "moves_for_a_longest_of_1": {"H#2": "-0.68 -0.33 0.65", "O#3": "0.06 0.03 -0.03", "O#10": "0.05 0.00 -0.06"}, "changes_of_bonds_with_those_moves": {"H#2–La#6": -0.1, "H#2–La#8": 0.98}, "direction_of_H#2's_move": "49° from the c axis", "isotopes_in_r²SCAN": [{"change": "D in place of H at H#2", "no_value": "It then mixes with other modes, or no longer counts as local."}]}], "light_atoms_in_r²SCAN": [{"atom": "H#2", "neighbours_Å": {"O#3": 0.972, "La#5": 2.423, "La#6": 2.423, "La#8": 2.858}, "nearest_N_O_or_F_that_it_faces": "O#10, at 2.05 Å from it and 3.02 Å from O#3, with an angle of 175° at the H", "principal_axes": [{"axis": "-0.57 -0.29 -0.77", "force_constant_eV/Å²": 43.1, "own_wavenumber_cm⁻¹": 3409, "quartiles_cm⁻¹": [3520, 3520, 3520]}, {"axis": "0.44 -0.90 0.01", "force_constant_eV/Å²": 4.69, "own_wavenumber_cm⁻¹": 1125, "quartiles_cm⁻¹": [1130, 1130, 1130]}, {"axis": "-0.70 -0.33 0.64", "force_constant_eV/Å²": 1.02, "own_wavenumber_cm⁻¹": 525, "quartiles_cm⁻¹": [510, 570, 570]}], "harmonic_zero_point_energy_saved_by_D_meV": 89}, {"atom": "O#1", "neighbours_Å": {"O#4": 1.46, "La#5": 2.441, "La#7": 2.453, "La#8": 2.574, "La#9": 3.223}, "principal_axes": [{"axis": "-0.75 0.37 0.55", "force_constant_eV/Å²": 25.9, "own_wavenumber_cm⁻¹": 663, "quartiles_cm⁻¹": [180, 500, 910]}, {"axis": "-0.40 -0.91 0.07", "force_constant_eV/Å²": 8.35, "own_wavenumber_cm⁻¹": 377, "quartiles_cm⁻¹": [370, 370, 380]}, {"axis": "0.53 -0.17 0.83", "force_constant_eV/Å²": 4.77, "own_wavenumber_cm⁻¹": 285, "quartiles_cm⁻¹": [280, 290, 290]}]}], "bonds_by_method_Å": {"H#2–O#3": {"r²SCAN": 0.972, "HSE06": 0.967, "PBEsol": 0.992, "RPBE": 0.98}, "H#2···O#10": {"r²SCAN": 2.053, "HSE06": 2.076, "PBEsol": 1.997, "RPBE": 2.039}, "O#1–O#4": {"r²SCAN": 1.46, "HSE06": 1.435, "PBEsol": 1.458, "RPBE": 1.472}}, "host_crystal": {"primitive_cell_Å": ["3.9352 0.0000 0.0000", "-1.9676 3.4080 0.0000", "0.0000 0.0000 6.1270"], "supercell_matrices": {"70 sites": [[2, -1, 0], [-1, -3, -1], [1, 3, -1]]}}, "run_times": ["r²SCAN relaxation, force constants and local modes, in VASP, in the small cell (72 atoms): 4,221 s on 16 vCPUs (AMD EPYC).", "HSE06 relaxation and displacements, in VASP, in the small cell (72 atoms): 5,576 s on 32 vCPUs (AMD EPYC).", "PBEsol relaxation and displacements, in VASP, in the small cell (72 atoms): 1,096 s on 16 vCPUs (AMD EPYC).", "RPBE relaxation and displacements, in VASP, in the small cell (72 atoms): 1,462 s on 16 vCPUs (Intel Xeon).", "r²SCAN single point at another spin, in VASP, in the small cell (72 atoms): 1,012 s on 16 vCPUs (Intel Xeon)."]}